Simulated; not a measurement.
{"series": "Adsorption of the compounds M(NMe2)4 on amorphous InGaZnO₄ with 6.9 OH per nm²", "what_changes": "the central atom M", "about": "These values are gathered from the members' own records, and the series may have further members that aren't given here. A pair of members is compared in the methods that have both. The methods disagree on it if two put it in opposite orders, each by more than any stated margin, and it's otherwise too close to tell if one is within that margin. Signs are counted likewise. A percentage is null where the mean size is within the margin. Agreement between methods doesn't show that they're right.", "quantities": [{"quantity": "adsorption energy, in eV", "methods_and_checks": ["Plane-wave PAW DFT, with one adsorbate in a periodic slab's cell. A learned potential proposed the poses, r²SCAN+rVV10 relaxed the best, and the other functionals took its lowest structure, which they relaxed again on metals and left as it was elsewhere, so another form may be lower in them. Each value is for the lowest structure found in which the adsorbate stays whole, counted from the clean slab and the free adsorbate, and is negative for binding. A member that reacted in every start, or in effect in its lowest structure, is missing. Reactions weren't searched for and no barrier was calculated, so a member with no remark on a lower product may be only metastable too. Members can also differ in their cell, as each one's coverage shows, and unlike surfaces in their slab's thickness and in how fully they're ended."], "members": [{"member": "Ti(NMe2)4", "note": "0.9 per nm²; Ti bonded to the surface's O at 2.07 Å, hydrogen-bonded; counted from a metastable form of the clean slab; its class is unchecked against measurements", "r²SCAN+rVV10": -2.31, "rev-vdW-DF2": -1.88, "RPBE-D3": -2.02, "HSE06-D3": -2.18, "ωB97M-V": -2.27}, {"member": "Zr(NMe2)4", "note": "0.9 per nm²; Zr bonded to the surface's O at 2.20 Å, hydrogen-bonded; counted from a metastable form of the clean slab; the search also met a lower product of a reaction, at -3.76 eV in r²SCAN+rVV10; its class is unchecked against measurements", "r²SCAN+rVV10": -2.77, "rev-vdW-DF2": -2.33, "RPBE-D3": -2.46, "HSE06-D3": -2.69, "ωB97M-V": -2.74}, {"member": "Sn(NMe2)4", "note": "0.9 per nm²; Sn bonded to the surface's O at 2.16 Å, hydrogen-bonded; counted from a metastable form of the clean slab; the search also met a lower product of a reaction, at -2.62 eV in r²SCAN+rVV10; its class is unchecked against measurements", "r²SCAN+rVV10": -2.52, "rev-vdW-DF2": -1.99, "RPBE-D3": -1.98, "HSE06-D3": -2.22, "ωB97M-V": -2.41}, {"member": "Hf(NMe2)4", "note": "0.9 per nm²; Hf bonded to the surface's O at 2.16 Å, hydrogen-bonded; counted from a metastable form of the clean slab; its class is unchecked against measurements", "r²SCAN+rVV10": -2.72, "rev-vdW-DF2": -2.26, "RPBE-D3": -2.35, "HSE06-D3": -2.64, "ωB97M-V": -2.75}], "agreement": {"margin": 0.05, "all methods": {"on_each_member's_sign": {"agree": 4, "disagree": 0}, "on_each_pair's_order": {"agree": 4, "disagree": 0, "too_close_to_tell": 2}}, "rev-vdW-DF2 against r²SCAN+rVV10": {"on_each_member's_sign": {"agree": 4, "disagree": 0}, "on_each_pair's_order": {"agree": 5, "disagree": 0, "too_close_to_tell": 1}, "mean_difference": 0.465, "mean_absolute_difference_as_percent_of_the_mean_size": 18.0, "mean_absolute_difference_in_changes_between_members_as_percent_of_their_mean_size": 20.3}, "RPBE-D3 against r²SCAN+rVV10": {"on_each_member's_sign": {"agree": 4, "disagree": 0}, "on_each_pair's_order": {"agree": 4, "disagree": 0, "too_close_to_tell": 2}, "mean_difference": 0.378, "mean_absolute_difference_as_percent_of_the_mean_size": 14.6, "mean_absolute_difference_in_changes_between_members_as_percent_of_their_mean_size": 51.3}, "HSE06-D3 against r²SCAN+rVV10": {"on_each_member's_sign": {"agree": 4, "disagree": 0}, "on_each_pair's_order": {"agree": 4, "disagree": 0, "too_close_to_tell": 2}, "mean_difference": 0.147, "mean_absolute_difference_as_percent_of_the_mean_size": 5.7, "mean_absolute_difference_in_changes_between_members_as_percent_of_their_mean_size": 44.9}, "ωB97M-V against r²SCAN+rVV10": {"on_each_member's_sign": {"agree": 4, "disagree": 0}, "on_each_pair's_order": {"agree": 5, "disagree": 0, "too_close_to_tell": 1}, "mean_difference": 0.0375, "mean_absolute_difference_as_percent_of_the_mean_size": 2.0, "mean_absolute_difference_in_changes_between_members_as_percent_of_their_mean_size": 27.2}}}]}